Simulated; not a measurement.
{"property": "how strain changes a point defect's energies", "host": "polar Hf0.5Zr0.5O2 with its cations ordered", "formula": "HfZrO4", "defect": "La on a site of Hf paired with W on a site of Hf", "symbol": "La_Hf–W_Hf", "method": "Plane-wave PAW DFT, in a supercell of 144 sites with one k-point away from Γ, Gaussian smearing of 0.01 eV and no symmetry, at 0 K and without vibrations, dispersion or spin–orbit coupling. Each charge starts from its own lowest site, structure and spin, which a search of many sites, rebonded shapes and random moves had found in r²SCAN and HSE06, without strain and with an older build. HSE06 relaxed the atoms to 0.005 eV/Å without strain, and to 0.01 at each strain of the series. DD-r²SCAN and r²SCAN each moved the atoms again, without strain. Each method has its own lattice and elastic constants, and its cutoff's middle is 510 eV in HSE06, 570 eV in DD-r²SCAN and 570 eV in r²SCAN. DD-r²SCAN is a dielectric-dependent global hybrid on r²SCAN, whose 20.5% of exact exchange is the inverse of r²SCAN's optical permittivity. Each relaxed cell was searched for lower electronic states, with an open shell's net spin held. A strained one starts from the unstrained structure and magnetic order, so another form may come lower under strain. Dipoles come from the stress less the perfect supercell's, averaged over the defect's own symmetry. Charged formation energies have Kumagai and Oba's correction, with r²SCAN's static permittivity and its slope in the strain. Their dipoles take the band edge's own slope, in place of the program's estimated offset.", "known_error": "Against measurements, and as a share of their mean size, HSE06 missed the volumes of 12 dopants in Si, Ge, GaAs and diamond by 20% on average, the pressure shifts of 16 levels in Si, Ge, GaAs and InP by 19%, and the traceless dipoles of 6 defects in Si and diamond by 26%, with every clear sign right. Most of those levels' shifts are largely the band's own. No other host was checked, and so no oxide or nitride.", "definitions": "Strain and stress are positive in tension. The conventional cell's a lies along x and its b in the plane of x and y, and tensors are listed as xx, yy, zz, yz, xz and xy. The elastic dipole is minus the formation energy's slope in the strain, with the atoms' chemical potentials fixed. The relaxation volume is that energy's slope in the pressure, where 1 Å³ is 6.24 meV/GPa. It's the crystal's change of volume at a fixed number of sites. An atom's listed neighbours are only its nearest, and may leave out bonds that are over about a tenth longer. A charged defect's values depend on where its electrons go, and have the Fermi level tied to the valence band's top unless they name the conduction band. Where a strain splits either edge, dipoles and slopes take its mean, while the series takes the highest valence state and the lowest conduction one. Under biaxial strain the crystal is a film on the named plane with a free face, and under uniaxial stress a bar along the named direction with free sides, both by linear elasticity. The values hold only for the printed form and its copies under the host's symmetry. Any form on an unlike site or along an unlike bond wasn't strained, though it can lie close in energy and have slopes of the other sign.", "notes": ["By the search it can also take the charge -5, -4, -2 and +2, at which it wasn't strained.", "All the methods share a supercell and k-point that needn't have the host's symmetry. Where an unpaired electron has nearly equal orbitals to choose from, that can pick one or turn the dipole.", "At a volume change of +1.5% in HSE06, the charge +1 may have changed its form, as an atom moved 0.30 Å and its energy is 31 meV higher than the stresses account for.", "At a biaxial strain of +1% in HSE06, the charge +1 may have changed its form, as an atom moved 0.32 Å and its energy is 31 meV higher than the stresses account for.", "At a biaxial strain of +2% in HSE06, the charge +1 may have changed its form, as an atom moved 0.41 Å.", "At a biaxial strain of +2% in HSE06, the charge 0 may have changed its form, as an atom moved 0.34 Å."], "host_crystal": {"space_group": "Pc", "a_b_c_Å": {"HSE06": [5.256, 5.046, 5.072], "DD-r²SCAN": [5.242, 5.034, 5.059], "r²SCAN": [5.265, 5.051, 5.078]}, "β_in_HSE06_degrees": 90.2, "volume_per_atom_Å3": {"HSE06": 11.21, "DD-r²SCAN": 11.13, "r²SCAN": 11.25}, "bulk_modulus_GPa": {"HSE06": 215, "DD-r²SCAN": 227, "r²SCAN": 214}, "elastic_constants_in_HSE06_GPa": {"C11": 370, "C12": 141, "C13": 105, "C22": 415, "C23": 132, "C25": 3, "C33": 406, "C35": 3, "C44": 95, "C46": -2, "C55": 88, "C66": 130}, "band_gap_eV": {"HSE06": 5.63, "DD-r²SCAN": 6.36, "r²SCAN": 4.47}, "gap_under_pressure_meV_per_GPa": {"HSE06": 10.9, "DD-r²SCAN": 13.5, "r²SCAN": 13.0}, "dipole_to_add_per_unit_charge_for_the_conduction_band_in_HSE06_eV": [-0.3, 3.6, 4.3, 0.0, 0.6, 0.0]}, "states": [{"charge": 1, "net_spin_μB": 0, "structure_in_HSE06": {"point_group_within_0.1_Å": "1", "in_words": "One La has 7 O at 2.21 to 2.50 Å and 1 O at 2.94 Å, and lies 0.16 Å from a site of Hf, which in the perfect crystal has 7 neighbours at a mean 2.15 Å. One W has 7 O at 1.78 to 2.22 Å, and lies on a site of Hf, which in the perfect crystal has 7 neighbours at a mean 2.15 Å. The host's other largest moves are O by 0.34 Å and O by 0.31 Å.", "nearest_atoms_Å": ["La -1.40 -1.33 0.03", "W 1.40 1.32 -0.03", "O 0.65 -0.12 -0.76", "O 2.29 2.56 -1.22", "O 0.12 2.22 1.14", "O 1.84 0.33 1.60", "O 3.10 0.39 -0.63", "O 2.61 2.62 1.20", "O -2.25 0.48 -0.90", "O -0.20 2.25 -1.27", "O -2.78 -2.55 1.35", "O -0.67 -0.38 2.07", "O -0.10 -2.81 -1.35", "O -2.98 -2.54 -1.35", "O 0.03 -2.82 1.34", "O -3.31 0.19 1.67"]}, "Bader_charges_and_volumes_in_HSE06": "La +2.20 e and 16.0 Å³; W +3.22 e and 8.5 Å³; the perfect host's Hf +2.78 e and 9.7 Å³; the perfect host's O -1.38 e and 11.9 Å³; the perfect host's Zr +2.74 e and 9.8 Å³", "elastic_dipole_eV": {"HSE06": [14.6, 12.6, 12.4, -3.2, 1.8, 2.1], "DD-r²SCAN": [14.6, 12.9, 12.2, -3.3, 1.8, 1.9], "r²SCAN": [14.8, 13.2, 12.6, -3.1, 1.8, 1.8]}, "relaxation_volume_Å3": {"HSE06": 9.9, "DD-r²SCAN": 9.4, "r²SCAN": 10.1}, "relaxation_volume_with_the_Fermi_level_at_the_conduction_band_Å3": {"HSE06": 11.6, "DD-r²SCAN": 11.5, "r²SCAN": 12.2}, "slopes_of_the_formation_energy": {"meV_per_%_of_biaxial_strain": {"(0 0 1)": {"HSE06": -200, "DD-r²SCAN": -202, "r²SCAN": -205}}, "meV_per_%_of_strain_under_uniaxial_stress": {"[1 0 0]": {"HSE06": -90, "DD-r²SCAN": -86, "r²SCAN": -87}}}}, {"charge": 0, "net_spin_μB": 1, "structure_in_HSE06": {"point_group_within_0.04_Å": "1", "in_words": "One La has 7 O at 2.21 to 2.45 Å and 1 O at 2.95 Å, and lies 0.15 Å from a site of Hf, which in the perfect crystal has 7 neighbours at a mean 2.15 Å. One W has 7 O at 1.87 to 2.27 Å, and lies on a site of Hf, which in the perfect crystal has 7 neighbours at a mean 2.15 Å. The host's other largest moves are O by 0.33 Å and O by 0.31 Å. The largest moments, in μB, are 0.74 on W.", "nearest_atoms_Å": ["La -1.39 -1.30 0.02", "W 1.39 1.30 -0.02", "O 0.57 -0.15 -0.88", "O 1.81 0.34 1.63", "O 2.32 2.57 -1.26", "O 3.08 0.36 -0.67", "O 0.00 2.22 1.20", "O 2.57 2.66 1.22", "O -2.29 0.49 -0.92", "O -0.23 2.28 -1.27", "O -2.80 -2.54 1.35", "O -0.70 -0.38 2.10", "O -0.13 -2.82 -1.35", "O -3.00 -2.52 -1.35", "O 0.02 -2.82 1.34", "O -3.32 0.21 1.67"]}, "Bader_charges_and_volumes_in_HSE06": "La +2.19 e and 16.1 Å³; W +2.87 e and 9.7 Å³", "elastic_dipole_eV": {"HSE06": [11.1, 14.3, 14.8, -2.7, 1.4, 0.9], "DD-r²SCAN": [12.2, 15.4, 15.7, -2.8, 1.4, 0.8], "r²SCAN": [12.2, 15.3, 15.6, -2.6, 1.4, 0.7]}, "relaxation_volume_Å3": {"HSE06": 9.8, "DD-r²SCAN": 10.1, "r²SCAN": 10.6}, "slopes_of_the_formation_energy": {"meV_per_%_of_biaxial_strain": {"(0 0 1)": {"HSE06": -168, "DD-r²SCAN": -182, "r²SCAN": -181}}, "meV_per_%_of_strain_under_uniaxial_stress": {"[1 0 0]": {"HSE06": -46, "DD-r²SCAN": -49, "r²SCAN": -49}}}}, {"charge": -1, "net_spin_μB": 2, "structure_in_HSE06": {"point_group_within_0.04_Å": "1", "in_words": "One W has 7 O at 2.02 to 2.18 Å, and lies on a site of Hf, which in the perfect crystal has 7 neighbours at a mean 2.15 Å. One La has 7 O at 2.23 to 2.46 Å and 1 O at 2.92 Å, and lies 0.15 Å from a site of Hf, which in the perfect crystal has 7 neighbours at a mean 2.15 Å. The host's other largest moves are O by 0.32 Å and O by 0.32 Å. The largest moments, in μB, are 1.52 on W.", "nearest_atoms_Å": ["W -1.26 -1.34 -0.03", "La 1.26 1.34 0.03", "O 0.31 -0.43 -0.93", "O -2.17 0.37 -0.73", "O -0.67 -0.19 1.60", "O -2.67 -2.22 1.26", "O -0.25 -2.73 -1.26", "O -0.08 -2.62 1.23", "O -2.82 -2.24 -1.26", "O -0.15 2.57 1.37", "O 3.21 0.33 -0.85", "O 1.94 0.40 2.10", "O 2.52 2.90 -1.33", "O -0.35 2.56 -1.34", "O 2.67 2.85 1.35"]}, "Bader_charges_and_volumes_in_HSE06": "W +2.50 e and 11.0 Å³; La +2.18 e and 16.0 Å³", "elastic_dipole_eV": {"HSE06": [12.1, 18.6, 18.3, 3.0, 0.8, 0.4], "DD-r²SCAN": [13.7, 20.1, 19.8, 3.1, 0.8, 0.5], "r²SCAN": [13.0, 19.1, 19.0, 3.0, 0.7, 0.5]}, "relaxation_volume_Å3": {"HSE06": 11.9, "DD-r²SCAN": 12.5, "r²SCAN": 12.6}, "relaxation_volume_with_the_Fermi_level_at_the_conduction_band_Å3": {"HSE06": 10.2, "DD-r²SCAN": 10.3, "r²SCAN": 10.5}, "slopes_of_the_formation_energy": {"meV_per_%_of_biaxial_strain": {"(0 0 1)": {"HSE06": -200, "DD-r²SCAN": -220, "r²SCAN": -207}}, "meV_per_%_of_strain_under_uniaxial_stress": {"[1 0 0]": {"HSE06": -37, "DD-r²SCAN": -42, "r²SCAN": -40}}}}], "levels": [{"transition": "(+1/0)", "above_the_valence_band_eV": {"HSE06": 3.25, "DD-r²SCAN": 3.53, "r²SCAN": 2.63}, "growth_of_its_distance_from_the_valence_band_meV_per_GPa": {"HSE06": 0, "DD-r²SCAN": 5, "r²SCAN": 3}, "growth_of_its_distance_from_the_conduction_band_meV_per_GPa": {"HSE06": 11, "DD-r²SCAN": 9, "r²SCAN": 10}}, {"transition": "(0/-1)", "notes": ["These charges' lowest forms are different centres, on unlike sites, along unlike axes or with their parts exchanged. So this level and its shifts hold only if the defect can move from one to the other."], "above_the_valence_band_eV": {"HSE06": 3.72, "DD-r²SCAN": 3.99, "r²SCAN": 3.03}, "growth_of_its_distance_from_the_valence_band_meV_per_GPa": {"HSE06": 13, "DD-r²SCAN": 15, "r²SCAN": 12}, "growth_of_its_distance_from_the_conduction_band_meV_per_GPa": {"HSE06": -2, "DD-r²SCAN": -1, "r²SCAN": 1}}], "agreement_of_the_methods": "Each of the defect's volumes and slopes has 3 methods. Of the 14 that aren't close to zero, they differ on the sign of 1 (the shift of (+1/0) from the valence band), and their range is a median 7% of the largest size. They differ on the order of the charges' volumes.", "series_in_HSE06": {"hydrostatic_pressure": {"volume_change_%": [-1.5, 0.0, 1.5], "pressure_GPa": [3.38, 0.0, -3.06], "band_gap_eV": [5.668, 5.627, 5.598], "charge_+1": {"change_in_formation_energy_meV": [189, 0, -226], "the_same_at_the_conduction_band_meV": [231, 0, -255], "mean_distance_from_La_to_its_6_nearest_O_Å": [2.344, 2.355, 2.369], "mean_distance_from_W_to_its_4_nearest_O_Å": [1.914, 1.905, 1.872]}, "charge_0": {"change_in_formation_energy_meV": [199, 0, -198], "mean_distance_from_La_to_its_7_nearest_O_Å": [2.362, 2.375, 2.389], "mean_distance_from_W_to_its_5_nearest_O_Å": [1.986, 1.987, 1.986]}, "charge_-1": {"change_in_formation_energy_meV": [248, 0, -233], "mean_distance_from_W_to_its_7_nearest_O_Å": [2.092, 2.101, 2.111], "mean_distance_from_La_to_its_7_nearest_O_Å": [2.358, 2.37, 2.383]}, "(+1/0)_above_the_valence_band_eV": [3.264, 3.253, 3.281], "(0/-1)_between_different_centres_above_the_valence_band_eV": [3.774, 3.724, 3.69]}, "biaxial_strain_on_(0 0 1)": {"strain_%": [-2.0, -1.0, 0.0, 1.0, 2.0], "stress_GPa": [-10.21, -4.89, 0.0, 4.36, 8.01], "volume_change_per_unit_strain": 1.42, "band_gap_eV": [5.648, 5.638, 5.627, 5.625, 5.643], "rise_of_the_valence_top_beyond_its_mean_slope_meV": [0, -1, 0, -4, -19], "charge_+1": {"change_in_formation_energy_meV": [362, 189, 0, -243, -623], "the_same_at_the_conduction_band_meV": [384, 200, 0, -245, -607], "mean_distance_from_La_to_its_6_nearest_O_Å": [2.339, 2.347, 2.355, 2.367, 2.378], "mean_distance_from_W_to_its_4_nearest_O_Å": [1.924, 1.917, 1.905, 1.868, 1.861]}, "charge_0": {"change_in_formation_energy_meV": [324, 165, 0, -172, -421], "mean_distance_from_La_to_its_7_nearest_O_Å": [2.354, 2.364, 2.375, 2.388, 2.403], "mean_distance_from_W_to_its_5_nearest_O_Å": [1.984, 1.986, 1.987, 1.984, 1.96]}, "charge_-1": {"change_in_formation_energy_meV": [383, 199, 0, -196, -372], "mean_distance_from_W_to_its_7_nearest_O_Å": [2.083, 2.092, 2.101, 2.11, 2.119], "mean_distance_from_La_to_its_7_nearest_O_Å": [2.353, 2.361, 2.37, 2.381, 2.393]}, "(+1/0)_above_the_valence_band_eV": [3.215, 3.23, 3.253, 3.325, 3.455], "(0/-1)_between_different_centres_above_the_valence_band_eV": [3.783, 3.758, 3.724, 3.7, 3.773]}, "uniaxial_stress_along_[1 0 0]": {"strain_%": [-1.0, 0.0, 1.0], "stress_GPa": [-3.24, 0.0, 2.98], "volume_change_per_unit_strain": 0.55, "band_gap_eV": [5.607, 5.627, 5.648], "charge_+1": {"change_in_formation_energy_meV": [84, 0, -100], "the_same_at_the_conduction_band_meV": [64, 0, -78], "mean_distance_from_La_to_its_6_nearest_O_Å": [2.353, 2.355, 2.358], "mean_distance_from_W_to_its_4_nearest_O_Å": [1.914, 1.905, 1.891]}, "charge_0": {"change_in_formation_energy_meV": [43, 0, -48], "mean_distance_from_La_to_its_7_nearest_O_Å": [2.371, 2.375, 2.38], "mean_distance_from_W_to_its_5_nearest_O_Å": [1.988, 1.987, 1.984]}, "charge_-1": {"change_in_formation_energy_meV": [36, 0, -38], "mean_distance_from_W_to_its_7_nearest_O_Å": [2.098, 2.101, 2.105], "mean_distance_from_La_to_its_7_nearest_O_Å": [2.366, 2.37, 2.375]}, "(+1/0)_above_the_valence_band_eV": [3.213, 3.253, 3.304], "(0/-1)_between_different_centres_above_the_valence_band_eV": [3.717, 3.724, 3.735]}}, "run_times": ["HSE06 relaxation and search for lower states of the perfect supercell, in the DFT code (144 atoms): 38 s on one H100.", "HSE06 relaxation and search for lower states, in the DFT code, 3 runs (144 atoms): 37 to 56 s each on one H100.", "HSE06 relaxations and searches for lower states under strain of the perfect supercell, in the DFT code, 2 runs (144 atoms): 71 to 140 s each on one H200.", "HSE06 relaxations and searches for lower states under strain of the perfect supercell, in the DFT code (144 atoms): 72 s on one H100.", "HSE06 relaxations and searches for lower states under strain, in the DFT code, 3 runs (144 atoms): 229 to 351 s each on one H100.", "DD-r²SCAN relaxation and search for lower states of the perfect supercell, in the DFT code (144 atoms): 51 s on one H100.", "DD-r²SCAN relaxation and search for lower states, in the DFT code, 3 runs (144 atoms): 46 to 72 s each on one H100.", "r²SCAN relaxation and search for lower states of the perfect supercell, in the DFT code (144 atoms): 185 s on 8 vCPUs (AMD EPYC).", "r²SCAN relaxation and search for lower states, in the DFT code, 3 runs (144 atoms): 330 to 713 s each on 8 vCPUs (AMD EPYC 9755)."]}